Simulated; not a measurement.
{"material": "Fm-3m Mg₂Ge(111) on Pm-3m ScF₃(110)", "family": "junctions of semiconductors and insulators", "design": {"substrate": "ScF3", "film": "Mg2Ge", "fit": 1}, "method": "One abrupt interface between two stoichiometric slabs in vacuum, at 0 K, with the film strained to the substrate. Indices are on the axes of each space group's standard setting. Each crystal was relaxed beforehand in r²SCAN+rVV10 in VASP. The learned potential PET-MAD ranked its faces and endings, and with D3 chose the arrangement, and but for magnetic metals and some other magnets set the film's thinning and inner displacements and each slab's far face, which DFT holds as they are. r²SCAN+rVV10 in our DFT code (PAW, 480 eV, dipole correction) relaxed up to 6 Å on each side of the interface, and the same atoms of each slab alone, for up to three pairs of endings. The values are those of the pair with the highest work of separation less the cost of its two cuts, which is the potential's less what the bare slabs gain in DFT. Band edges are those of the unstrained bulk crystals in HSE06, plus any spin–orbit shift from r²SCAN in VASP, lined up by the atoms' potentials in each slab's middle, and followed to the interface along any field there.", "check_against_measurements": {"summary": "The valence offsets were compared with published measurements on 103 pairs, whatever face was measured, and the conduction offsets on 40, many of them derived from measured gaps. They were 0.91 and 0.93 eV off (root mean square). Half of the valence offsets were within 0.38 eV, but 19 missed by over 1 eV, and the worst by 3.9 eV. Sorted afterwards, those with a face that is said to be made neutral by a partly filled plane, or with a warning of a field, did no better than predicting no change, and those with a gap of over 6 eV were about 1.2 eV off. The work and the dipole are unchecked. About a fifth of the library was added after this comparison: most of its magnets, ordered alloys and semimetals, every crystal of over 24 atoms, and those with Pr, Nd or a noble gas.", "properties": {"valence offset": {"bar": "missed, with a mean error in a change of 0.92 eV, against a bar of 0.35 and 1.76 for predicting no change", "least_change_taken_as_resolved": "0.95 eV"}, "conduction offset": {"bar": "missed, with a mean error in a change of 0.70 eV, against a bar of 0.35 and 1.42 for predicting no change", "least_change_taken_as_resolved": "0.95 eV"}}}, "known_limit": "Our DFT code often warns that a k-mesh, which is shifted off Γ, lacks the crystal's symmetry. For 107 bulk crystals with that warning, the HSE06 gaps were within 0.1 eV of VASP's. Its effect on the slabs is untested.", "warnings": ["Nothing tests how far the two crystals would react in time, or whether this interface could be grown. Other faces, endings or oxygen contents can give very different values."], "caution": "Some of these results are doubtful; see the notes after them.", "substrate": {"formula": "ScF3", "space_group": "Pm-3m", "lattice_lengths_A": [4.032, 4.032, 4.032], "face": "(110)", "cells_in_the_ending": 1, "outer_planes_before_relaxing": "F, ScF at 1.4 Å, F₂ at 2.9 Å (the cut goes through a plane of F₂, and leaves it partly filled, with F)", "on_the_relaxed_bare_face": "each element's outermost atom lies at a depth of 0.0 Å for F and 1.8 Å for Sc", "hse06_gap_eV": 8.79, "r2scan_rvv10_gap_without_spin_orbit_coupling_eV": 6.98, "spin_orbit_coupling_included": false, "bare_ionisation_energy_eV": 12.95, "bare_electron_affinity_eV": 4.16}, "film": {"formula": "Mg2Ge", "space_group": "Fm-3m", "lattice_lengths_A": [6.343, 6.343, 6.343], "face": "(111)", "cells_in_the_ending": 1, "outer_planes_before_relaxing": "Mg, Ge at 0.9 Å, Mg at 1.8 Å", "on_the_relaxed_bare_face": "each element's outermost atom lies at a depth of 0.0 Å for Mg and 0.6 Å for Ge", "note": "The lattice lengths are the unstrained crystal's, and the bare levels the strained film's.", "hse06_gap_eV": 0.42, "r2scan_rvv10_gap_without_spin_orbit_coupling_eV": 0.39, "spin_orbit_coupling_included": true, "bare_ionisation_energy_eV": 3.53, "bare_electron_affinity_eV": 3.11}, "fit": "5 cells of Mg₂Ge(111) on 4 of ScF₃(110), with [1-21] along [001], in 91.9 Å² and 217 atoms; the film is strained by +3.8% and +1.7% in the plane and −1.1% along its normal", "values": {"valence_offset_eV": 6.73, "conduction_offset_eV": -1.65, "work_of_separation_J_per_m2": 0.88, "shortest_distance_across_A": 1.97, "interface_dipole_eV": -2.7, "alignment": "straddling (type I), with the lower conduction edge in Mg₂Ge and the higher valence edge in Mg₂Ge"}, "standard_errors": {}, "definitions": {"valence_offset_eV": "The film's valence edge less the substrate's.", "conduction_offset_eV": "The film's conduction edge less the substrate's.", "work_of_separation_J_per_m2": "The energy to part the interface into two relaxed slabs, with the film still strained.", "shortest_distance_across_A": "The shortest distance between an atom of the substrate and one of the film.", "interface_dipole_eV": "How far joining raises the film's levels against the substrate's, from where a common vacuum level puts them."}, "search": ["the learned potential PET-MAD, with D3's dispersion, relaxed 32 placings, and has a work of separation of 1.00 J/m² for this one", "ScF₃ ends, before relaxing and in one cell of its face, in F, ScF at 1.4 Å, F₂ at 2.9 Å (the cut goes through a plane of F₂, and leaves it partly filled, with F)", "Mg₂Ge ends, before relaxing and in one cell of its face, in Mg, Ge at 0.9 Å, Mg at 1.8 Å"], "other_endings": [], "bonding": "shortest distance across 1.97 Å (Mg–F, the film's atom first); contacts within 1.17 times their covalent radii and 0.7 Å of both atoms' shortest: Mg–F 8.7 per nm² at 1.97–2.04 Å, Ge–Sc 4.4 per nm² at 2.83–3.20 Å", "structure": {"cell_A": [[-8.063, 0.0, 0.0], [-4.032, -11.403, 0.0], [0.0, 0.0, 57.6]], "symbols": "F Sc F F F Sc F F F Sc F F F Sc F F F Sc F F F Sc F F F Sc F F F Sc F F F Sc F F F Sc F F F Sc F F F Sc F F F Sc F F F Sc F F F Sc F F F Sc F F F Sc F F F Sc F F F Sc F F F Sc F F F Sc F F F Sc F F F Sc F F F Sc F F F Sc F F F Sc F F F Sc F F F Sc F F Mg Ge Mg Mg Ge Mg Mg Ge Mg Mg Ge Mg Mg Ge Mg Mg Ge Mg Mg Ge Mg Mg Ge Mg Mg Ge Mg Mg Ge Mg Mg Ge Mg Mg Ge Mg Mg Ge Mg Mg Ge Mg Mg Ge Mg Mg Ge Mg Mg Ge Mg Mg Ge Mg Mg Ge Mg Mg Ge Mg Mg Ge Mg Mg Ge Mg Mg Ge Mg Mg Ge Mg Mg Ge Mg Mg Ge Mg Mg Ge Mg Mg Ge Mg Mg Ge Mg Mg Ge Mg Mg Ge Mg Mg Ge Mg Mg Ge Mg Mg Ge Mg Mg Ge Mg", "substrate_atoms": 112, "positions_from_the_learned_potential_A": [[-8.06, -4.98, 6.87], [-8.06, -5.69, 8.56], [-6.04, -5.94, 8.59], [-8.06, -1.62, 9.79], [-8.06, -4.32, 9.97], [-8.06, -2.85, 11.35], [-6.04, -2.85, 11.38], [-8.06, -4.28, 12.77], [-8.06, -1.43, 12.77], [-8.06, -5.7, 14.19], [-6.05, -5.7, 14.19], [-8.06, -1.43, 15.62], [-8.06, -4.28, 15.62], [-8.06, -2.85, 17.04], [-6.05, -2.85, 17.04], [-8.06, -4.28, 18.47], [-8.06, -1.43, 18.47], [-8.06, -5.7, 19.89], [-6.05, -5.7, 19.89], [-8.06, -1.43, 21.32], [-8.06, -4.28, 21.32], [-8.04, -2.81, 22.75], [-6.03, -2.95, 22.81], [-8.22, -4.28, 24.23], [-7.83, -1.46, 24.35], [-7.77, -5.71, 25.49], [-6.07, -7.01, 25.7], [-5.97, -4.61, 25.63], [-4.03, -4.98, 6.87], [-4.03, -5.69, 8.56], [-10.07, -5.94, 8.59], [-4.03, -1.62, 9.79], [-4.03, -4.32, 9.97], [-4.03, -2.85, 11.35], [-2.01, -2.85, 11.38], [-4.03, -4.28, 12.77], [-4.03, -1.43, 12.77], [-4.03, -5.7, 14.19], [-2.02, -5.7, 14.19], [-4.03, -1.43, 15.62], [-4.03, -4.28, 15.62], [-4.03, -2.85, 17.04], [-2.02, -2.85, 17.04], [-4.03, -4.28, 18.47], [-4.03, -1.43, 18.47], [-4.03, -5.7, 19.89], [-2.02, -5.7, 19.89], [-4.03, -1.43, 21.32], [-4.03, -4.28, 21.32], [-4.01, -2.88, 22.7], [-1.99, -2.69, 22.84], [-3.85, -4.51, 23.92], [-4.17, -1.57, 24.3], [-4.05, -5.74, 25.48], [-9.94, -6.08, 25.83], [-3.64, -4.03, 26.44], [-8.06, -10.69, 6.87], [-8.06, -11.39, 8.56], [-2.01, -0.23, 8.59], [-8.06, -7.32, 9.79], [-8.06, -10.02, 9.97], [-8.06, -8.55, 11.35], [-6.04, -8.55, 11.38], [-8.06, -9.98, 12.77], [-8.06, -7.13, 12.77], [-4.03, 0.0, 14.19], [-2.02, 0.0, 14.19], [-8.06, -7.13, 15.62], [-8.06, -9.98, 15.62], [-8.06, -8.55, 17.04], [-6.05, -8.55, 17.04], [-8.06, -9.98, 18.47], [-8.06, -7.13, 18.47], [-4.03, 0.0, 19.89], [-2.02, 0.0, 19.89], [-8.06, -7.13, 21.32], [-8.06, -9.98, 21.32], [-8.09, -8.56, 22.7], [-6.07, -8.51, 22.86], [-8.19, -10.1, 24.12], [-8.16, -7.14, 24.18], [-3.8, -0.07, 25.5], [-1.93, -1.16, 25.75], [-6.21, -10.19, 25.72], [-4.03, -10.69, 6.87], [-12.09, -11.39, 8.56], [-6.04, -0.23, 8.59], [-4.03, -7.32, 9.79], [-4.03, -10.02, 9.97], [-4.03, -8.55, 11.35], [-10.08, -8.55, 11.38], [-4.03, -9.98, 12.77], [-4.03, -7.13, 12.77], [0.0, 0.0, 14.19], [-6.05, 0.0, 14.19], [-4.03, -7.13, 15.62], [-4.03, -9.98, 15.62], [-4.03, -8.55, 17.04], [-10.08, -8.55, 17.04], [-4.03, -9.98, 18.47], [-4.03, -7.13, 18.47], [0.0, 0.0, 19.89], [-6.05, 0.0, 19.89], [-4.03, -7.13, 21.32], [-4.03, -9.98, 21.32], [-4.04, -8.57, 22.68], [-10.09, -8.59, 22.74], [-4.13, -10.25, 23.82], [-3.88, -7.24, 24.2], [-4.17, -11.18, 25.54], [-9.98, -11.23, 25.85], [-3.95, -9.21, 26.13], [-7.01, -11.02, 50.73], [-4.33, -11.02, 50.1], [-1.63, -1.9, 49.11], [-4.31, -11.02, 47.32], [-1.62, -1.9, 46.39], [-7.0, -11.02, 45.52], [-1.62, -1.9, 43.69], [-7.0, -11.02, 42.79], [-4.31, -11.02, 41.89], [-7.0, -11.02, 40.06], [-4.31, -11.02, 39.17], [-1.62, -1.9, 38.27], [-4.31, -11.02, 36.44], [-1.62, -1.9, 35.55], [-7.0, -11.02, 34.65], [-1.62, -1.9, 32.82], [-7.0, -10.99, 31.96], [-4.31, -11.1, 31.08], [-6.92, -10.88, 29.22], [-4.33, -11.19, 28.42], [-1.69, -2.02, 27.5], [-7.01, -1.9, 50.73], [-4.33, -1.9, 50.1], [-5.66, -4.18, 49.11], [-4.31, -1.9, 47.32], [-5.65, -4.18, 46.39], [-7.0, -1.9, 45.52], [-5.65, -4.18, 43.69], [-7.0, -1.9, 42.79], [-4.31, -1.9, 41.89], [-7.0, -1.9, 40.06], [-4.31, -1.9, 39.17], [-5.65, -4.18, 38.27], [-4.31, -1.9, 36.44], [-5.65, -4.18, 35.55], [-7.0, -1.9, 34.65], [-5.65, -4.18, 32.82], [-6.98, -1.94, 31.96], [-4.29, -1.82, 31.02], [-7.01, -1.96, 29.24], [-4.29, -1.67, 28.34], [-5.45, -3.87, 27.39], [-7.01, -6.46, 50.73], [-4.33, -6.46, 50.1], [-5.66, -8.74, 49.11], [-4.31, -6.46, 47.32], [-5.65, -8.74, 46.39], [-7.0, -6.46, 45.52], [-5.65, -8.74, 43.69], [-7.0, -6.46, 42.79], [-4.31, -6.46, 41.89], [-7.0, -6.46, 40.06], [-4.31, -6.46, 39.17], [-5.65, -8.74, 38.27], [-4.31, -6.46, 36.44], [-5.65, -8.74, 35.55], [-7.0, -6.46, 34.65], [-5.65, -8.74, 32.82], [-7.0, -6.46, 31.93], [-4.31, -6.42, 31.05], [-6.93, -6.52, 29.17], [-4.33, -6.42, 28.36], [-5.67, -8.6, 26.86], [-2.98, -4.18, 50.73], [-8.36, -4.18, 50.1], [-9.69, -6.46, 49.11], [-8.34, -4.18, 47.32], [-9.69, -6.46, 46.39], [-2.97, -4.18, 45.52], [-9.68, -6.46, 43.69], [-2.97, -4.18, 42.79], [-8.34, -4.18, 41.89], [-2.97, -4.18, 40.06], [-8.34, -4.18, 39.17], [-9.69, -6.46, 38.27], [-8.34, -4.18, 36.44], [-9.68, -6.46, 35.55], [-2.97, -4.18, 34.65], [-9.68, -6.46, 32.82], [-2.95, -4.15, 31.94], [-8.32, -4.24, 30.95], [-2.98, -4.15, 29.24], [-8.28, -4.25, 28.17], [-9.8, -6.56, 27.76], [-11.05, -8.74, 50.73], [-8.36, -8.74, 50.1], [-9.69, -11.02, 49.11], [-8.34, -8.74, 47.32], [-9.69, -11.02, 46.39], [-11.03, -8.74, 45.52], [-9.68, -11.02, 43.69], [-11.03, -8.74, 42.79], [-8.34, -8.74, 41.89], [-11.03, -8.74, 40.06], [-8.34, -8.74, 39.17], [-9.69, -11.02, 38.27], [-8.34, -8.74, 36.44], [-9.68, -11.02, 35.55], [-11.03, -8.74, 34.65], [-9.68, -11.02, 32.82], [-11.04, -8.74, 31.95], [-8.4, -8.72, 30.94], [-3.3, -8.76, 29.25], [-8.3, -8.72, 28.2], [-9.83, -10.9, 27.82]], "relaxed_positions_A": [[-8.06, -4.98, 6.87], [-8.06, -5.69, 8.56], [-6.04, -5.94, 8.59], [-8.06, -1.62, 9.79], [-8.06, -4.32, 9.97], [-8.06, -2.85, 11.35], [-6.04, -2.85, 11.38], [-8.06, -4.28, 12.77], [-8.06, -1.43, 12.77], [-8.06, -5.7, 14.19], [-6.05, -5.7, 14.19], [-8.06, -1.43, 15.62], [-8.06, -4.28, 15.62], [-8.06, -2.85, 17.04], [-6.05, -2.85, 17.04], [-8.06, -4.28, 18.47], [-8.06, -1.43, 18.47], [-8.06, -5.7, 19.89], [-6.05, -5.7, 19.89], [-8.06, -1.43, 21.32], [-8.06, -4.28, 21.32], [-8.04, -2.81, 22.8], [-6.03, -2.93, 22.77], [-8.18, -4.32, 24.18], [-7.83, -1.46, 24.33], [-7.75, -5.73, 25.52], [-6.07, -7.04, 25.64], [-5.96, -4.64, 25.59], [-4.03, -4.98, 6.87], [-4.03, -5.69, 8.56], [-10.07, -5.94, 8.59], [-4.03, -1.62, 9.79], [-4.03, -4.32, 9.97], [-4.03, -2.85, 11.35], [-2.01, -2.85, 11.38], [-4.03, -4.28, 12.77], [-4.03, -1.43, 12.77], [-4.03, -5.7, 14.19], [-2.02, -5.7, 14.19], [-4.03, -1.43, 15.62], [-4.03, -4.28, 15.62], [-4.03, -2.85, 17.04], [-2.02, -2.85, 17.04], [-4.03, -4.28, 18.47], [-4.03, -1.43, 18.47], [-4.03, -5.7, 19.89], [-2.02, -5.7, 19.89], [-4.03, -1.43, 21.32], [-4.03, -4.28, 21.32], [-4.01, -2.88, 22.75], [-1.99, -2.7, 22.82], [-3.87, -4.52, 23.88], [-4.16, -1.5, 24.26], [-4.02, -5.75, 25.5], [-9.95, -6.05, 25.8], [-3.65, -3.97, 26.33], [-8.06, -10.69, 6.87], [-8.06, -11.39, 8.56], [-2.01, -0.23, 8.59], [-8.06, -7.32, 9.79], [-8.06, -10.02, 9.97], [-8.06, -8.55, 11.35], [-6.04, -8.55, 11.38], [-8.06, -9.98, 12.77], [-8.06, -7.13, 12.77], [-4.03, 0.0, 14.19], [-2.02, 0.0, 14.19], [-8.06, -7.13, 15.62], [-8.06, -9.98, 15.62], [-8.06, -8.55, 17.04], [-6.05, -8.55, 17.04], [-8.06, -9.98, 18.47], [-8.06, -7.13, 18.47], [-4.03, 0.0, 19.89], [-2.02, 0.0, 19.89], [-8.06, -7.13, 21.32], [-8.06, -9.98, 21.32], [-8.11, -8.57, 22.75], [-6.08, -8.5, 22.82], [-8.21, -10.1, 24.1], [-8.19, -7.12, 24.15], [-3.8, -0.04, 25.55], [-1.93, -1.13, 25.7], [-6.2, -10.16, 25.66], [-4.03, -10.69, 6.87], [-12.09, -11.39, 8.56], [-6.04, -0.23, 8.59], [-4.03, -7.32, 9.79], [-4.03, -10.02, 9.97], [-4.03, -8.55, 11.35], [-10.08, -8.55, 11.38], [-4.03, -9.98, 12.77], [-4.03, -7.13, 12.77], [0.0, 0.0, 14.19], [-6.05, 0.0, 14.19], [-4.03, -7.13, 15.62], [-4.03, -9.98, 15.62], [-4.03, -8.55, 17.04], [-10.08, -8.55, 17.04], [-4.03, -9.98, 18.47], [-4.03, -7.13, 18.47], [0.0, 0.0, 19.89], [-6.05, 0.0, 19.89], [-4.03, -7.13, 21.32], [-4.03, -9.98, 21.32], [-4.06, -8.57, 22.72], [-10.1, -8.61, 22.69], [-4.18, -10.28, 23.77], [-3.86, -7.18, 24.14], [-4.16, -11.15, 25.54], [-10.02, -11.22, 25.82], [-3.96, -9.16, 26.0], [-7.02, -11.0, 50.72], [-4.33, -11.0, 50.09], [-1.63, -1.87, 49.1], [-4.31, -11.0, 47.31], [-1.63, -1.87, 46.39], [-7.0, -11.0, 45.51], [-1.62, -1.87, 43.68], [-7.0, -11.0, 42.78], [-4.31, -11.0, 41.89], [-7.0, -11.0, 40.06], [-4.31, -11.0, 39.16], [-1.62, -1.87, 38.26], [-4.31, -11.0, 36.43], [-1.62, -1.87, 35.54], [-7.0, -11.0, 34.64], [-1.62, -1.87, 32.81], [-6.99, -10.96, 31.93], [-4.3, -11.07, 31.06], [-6.91, -10.86, 29.2], [-4.35, -11.17, 28.36], [-1.69, -2.04, 27.42], [-7.02, -1.87, 50.72], [-4.33, -1.88, 50.09], [-5.66, -4.15, 49.1], [-4.31, -1.87, 47.31], [-5.66, -4.15, 46.39], [-7.0, -1.87, 45.51], [-5.66, -4.15, 43.68], [-7.0, -1.87, 42.78], [-4.31, -1.87, 41.89], [-7.0, -1.87, 40.06], [-4.31, -1.87, 39.16], [-5.66, -4.15, 38.26], [-4.31, -1.87, 36.43], [-5.66, -4.15, 35.54], [-7.0, -1.87, 34.64], [-5.66, -4.15, 32.81], [-6.99, -1.92, 31.92], [-4.29, -1.78, 31.01], [-7.0, -1.95, 29.2], [-4.28, -1.63, 28.28], [-5.43, -3.82, 27.31], [-7.02, -6.43, 50.72], [-4.33, -6.44, 50.09], [-5.66, -8.71, 49.1], [-4.31, -6.43, 47.31], [-5.66, -8.71, 46.39], [-7.0, -6.43, 45.51], [-5.66, -8.72, 43.68], [-7.0, -6.43, 42.78], [-4.31, -6.43, 41.89], [-7.0, -6.43, 40.06], [-4.31, -6.43, 39.16], [-5.66, -8.71, 38.26], [-4.31, -6.43, 36.43], [-5.66, -8.71, 35.54], [-7.0, -6.43, 34.64], [-5.66, -8.72, 32.81], [-7.0, -6.45, 31.9], [-4.31, -6.4, 31.03], [-6.91, -6.49, 29.13], [-4.33, -6.39, 28.3], [-5.66, -8.59, 26.83], [-2.99, -4.15, 50.72], [-8.36, -4.16, 50.09], [-9.7, -6.43, 49.1], [-8.34, -4.15, 47.31], [-9.69, -6.43, 46.39], [-2.97, -4.15, 45.51], [-9.69, -6.43, 43.68], [-2.97, -4.15, 42.78], [-8.34, -4.15, 41.89], [-2.97, -4.15, 40.06], [-8.34, -4.15, 39.16], [-9.69, -6.43, 38.26], [-8.34, -4.15, 36.43], [-9.69, -6.43, 35.54], [-2.97, -4.15, 34.64], [-9.69, -6.43, 32.81], [-2.96, -4.13, 31.9], [-8.32, -4.22, 30.95], [-2.98, -4.13, 29.21], [-8.26, -4.24, 28.1], [-9.79, -6.54, 27.73], [-11.05, -8.71, 50.72], [-8.36, -8.72, 50.09], [-9.7, -11.0, 49.1], [-8.34, -8.72, 47.31], [-9.69, -11.0, 46.39], [-11.03, -8.71, 45.51], [-9.69, -11.0, 43.68], [-11.03, -8.71, 42.78], [-8.34, -8.71, 41.89], [-11.03, -8.72, 40.06], [-8.34, -8.71, 39.16], [-9.69, -11.0, 38.26], [-8.34, -8.72, 36.43], [-9.69, -11.0, 35.54], [-11.03, -8.71, 34.64], [-9.69, -11.0, 32.81], [-11.05, -8.72, 31.91], [-8.39, -8.7, 30.92], [-3.27, -8.73, 29.21], [-8.29, -8.71, 28.12], [-9.84, -10.88, 27.79]], "largest_force_eV_per_A": 0.057}, "notes_on_the_results": {"warnings": ["ScF₃'s bare levels, and so the dipole, are those of its partly filled plane, and may be far from a real surface's. So may the line-up, where the crystals hardly bond.", "The joined cell has rearranged, moving an atom of F in ScF₃ by 2.6 Å, and another search could end elsewhere.", "Alone, the slab of ScF₃ has rearranged, moving an atom of F by 1.5 Å. Its bare levels are that slab's, and the work is measured against it."]}, "run_times": ["structure search with the learned potential PET-MAD and D3 (217 atoms): 649 s on 16 vCPUs (AMD EPYC).", "r²SCAN+rVV10 potentials and edges of a bulk crystal in our DFT code, 2 runs (3 to 4 atoms): 4 to 6 s each on 16 vCPUs (AMD EPYC).", "HSE06 band edges of a bulk crystal in our DFT code, 2 runs (3 to 4 atoms): 5 to 9 s each on 16 vCPUs (AMD EPYC).", "r²SCAN+rVV10 relaxation of a slab in our DFT code, 3 runs (105 to 217 atoms): 59 to 1,441 s each on 16 vCPUs (Intel Xeon).", "r²SCAN+rVV10 single point of a slab in our DFT code, 3 runs (105 to 217 atoms): 96 to 326 s each on 16 vCPUs (Intel Xeon)."]}